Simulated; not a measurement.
{"material": "F-43m BP(110) on Pm-3m SrTiO₃(110)", "family": "junctions of semiconductors and insulators", "design": {"substrate": "SrTiO3", "film": "BP", "fit": 1}, "method": "One abrupt interface between two stoichiometric slabs in vacuum, at 0 K, with the film strained to the substrate. Indices are on the axes of each space group's standard setting. Each crystal was relaxed beforehand in r²SCAN+rVV10 in VASP. The learned potential PET-MAD ranked its faces and endings, and with D3 chose the arrangement, and but for magnetic metals and some other magnets set the film's thinning and inner displacements and each slab's far face, which DFT holds as they are. r²SCAN+rVV10 in our DFT code (PAW, 480 eV, dipole correction) relaxed up to 6 Å on each side of the interface, and the same atoms of each slab alone, for up to three pairs of endings. The values are those of the pair with the highest work of separation less the cost of its two cuts, which is the potential's less what the bare slabs gain in DFT. Band edges are those of the unstrained bulk crystals in HSE06, plus any spin–orbit shift from r²SCAN in VASP, lined up by the atoms' potentials in each slab's middle, and followed to the interface along any field there.", "check_against_measurements": {"summary": "The valence offsets were compared with published measurements on 103 pairs, whatever face was measured, and the conduction offsets on 40, many of them derived from measured gaps. They were 0.91 and 0.93 eV off (root mean square). Half of the valence offsets were within 0.38 eV, but 19 missed by over 1 eV, and the worst by 3.9 eV. Sorted afterwards, those with a face that is said to be made neutral by a partly filled plane, or with a warning of a field, did no better than predicting no change, and those with a gap of over 6 eV were about 1.2 eV off. The work and the dipole are unchecked. About a fifth of the library was added after this comparison: most of its magnets, ordered alloys and semimetals, every crystal of over 24 atoms, and those with Pr, Nd or a noble gas.", "properties": {"valence offset": {"bar": "missed, with a mean error in a change of 0.92 eV, against a bar of 0.35 and 1.76 for predicting no change", "least_change_taken_as_resolved": "0.95 eV"}, "conduction offset": {"bar": "missed, with a mean error in a change of 0.70 eV, against a bar of 0.35 and 1.42 for predicting no change", "least_change_taken_as_resolved": "0.95 eV"}}}, "known_limit": "Our DFT code often warns that a k-mesh, which is shifted off Γ, lacks the crystal's symmetry. For 107 bulk crystals with that warning, the HSE06 gaps were within 0.1 eV of VASP's. Its effect on the slabs is untested.", "warnings": ["Nothing tests how far the two crystals would react in time, or whether this interface could be grown. Other faces, endings or oxygen contents can give very different values."], "caution": "Some of these results are doubtful; see the notes after them.", "substrate": {"formula": "SrTiO3", "space_group": "Pm-3m", "lattice_lengths_A": [3.902, 3.902, 3.902], "face": "(110)", "cells_in_the_ending": 1, "outer_planes_before_relaxing": "O, SrTiO at 1.4 Å, O₂ at 2.8 Å (the cut goes through a plane of O₂, and leaves it partly filled, with O)", "on_the_relaxed_bare_face": "each element's outermost atom lies at a depth of 0.0 Å for O, 1.0 Å for Sr and 1.1 Å for Ti", "hse06_gap_eV": 3.34, "r2scan_rvv10_gap_without_spin_orbit_coupling_eV": 2.27, "spin_orbit_coupling_included": true, "bare_ionisation_energy_eV": 7.13, "bare_electron_affinity_eV": 3.79}, "film": {"formula": "BP", "space_group": "F-43m", "lattice_lengths_A": [4.527, 4.527, 4.527], "face": "(110)", "cells_in_the_ending": 1, "outer_planes_before_relaxing": "BP, BP at 1.6 Å", "on_the_relaxed_bare_face": "each element's outermost atom lies at a depth of 0.0 Å for P and 0.5 Å for B", "note": "The lattice lengths are the unstrained crystal's, and the bare levels the strained film's.", "hse06_gap_eV": 1.95, "r2scan_rvv10_gap_without_spin_orbit_coupling_eV": 1.38, "spin_orbit_coupling_included": false, "bare_ionisation_energy_eV": 6.05, "bare_electron_affinity_eV": 4.1}, "fit": "3 cells of BP(110) on 2 of SrTiO₃(110), with [1-1-2] along [1-10], in 43.1 Å² and 154 atoms; the film is strained by −0.5% and −0.5% in the plane and +0.3% along its normal", "values": {"valence_offset_eV": 2.76, "conduction_offset_eV": 1.38, "work_of_separation_J_per_m2": 1.47, "shortest_distance_across_A": 1.44, "interface_dipole_eV": 1.68, "alignment": "staggered (type II), with the lower conduction edge in SrTiO₃ and the higher valence edge in BP"}, "standard_errors": {"valence_offset_eV": 0.2, "conduction_offset_eV": 0.2, "interface_dipole_eV": 0.2}, "definitions": {"valence_offset_eV": "The film's valence edge less the substrate's.", "conduction_offset_eV": "The film's conduction edge less the substrate's.", "work_of_separation_J_per_m2": "The energy to part the interface into two relaxed slabs, with the film still strained.", "shortest_distance_across_A": "The shortest distance between an atom of the substrate and one of the film.", "interface_dipole_eV": "How far joining raises the film's levels against the substrate's, from where a common vacuum level puts them.", "standard_errors": "Rough allowances for tied endings, a field in a slab, charge in r²SCAN's bands or a semimetal's gap on the k-mesh. They aren't statistical, and leave out the method's own error."}, "search": ["the learned potential PET-MAD, with D3's dispersion, relaxed 32 placings, and has a work of separation of 1.58 J/m² for this one", "SrTiO₃ ends, before relaxing and in one cell of its face, in O, SrTiO at 1.4 Å, O₂ at 2.8 Å (the cut goes through a plane of O₂, and leaves it partly filled, with O)", "BP ends, before relaxing and in one cell of its face, in BP, BP at 1.6 Å"], "other_endings": [], "bonding": "shortest distance across 1.44 Å (B–O, the film's atom first); contacts within 1.17 times their covalent radii and 0.7 Å of both atoms' shortest: B–O 4.6 per nm² at 1.44–1.48 Å, P–Ti 2.3 per nm² at 2.85 Å, P–Sr 4.6 per nm² at 2.98–3.23 Å, B–Sr 2.3 per nm² at 3.17 Å", "structure": {"cell_A": [[0.0, 5.518, 0.0], [-7.804, 0.0, 0.0], [0.0, 0.0, 56.0]], "symbols": "O Sr Ti O O O Sr Ti O O O Sr Ti O O O Sr Ti O O O Sr Ti O O O Sr Ti O O O Sr Ti O O O Sr Ti O O O Sr Ti O O O Sr Ti O O O Sr Ti O O O Sr Ti O O O Sr Ti O O O Sr Ti O O B P B P B P B P B P B P B P B P B P B P B P B P B P B P B P B P B P B P B P B P B P B P B P B P B P B P B P B P B P B P B P B P B P B P B P B P B P B P B P B P B P B P", "substrate_atoms": 70, "positions_from_the_learned_potential_A": [[-1.95, 4.44, 7.39], [-3.9, 0.07, 8.47], [-1.95, 3.03, 8.42], [-3.9, 2.6, 8.29], [-1.95, 1.2, 9.71], [-1.95, 3.96, 9.97], [-3.9, 2.79, 11.24], [-1.95, 0.07, 11.19], [-3.9, 5.5, 11.2], [-1.95, 4.14, 12.59], [-1.95, 1.38, 12.59], [-3.9, 0.0, 13.97], [-1.95, 2.76, 13.97], [-3.9, 2.76, 13.97], [-1.95, 1.38, 15.35], [-1.95, 4.14, 15.35], [-3.9, 2.76, 16.73], [-1.95, 0.0, 16.73], [-3.9, 0.0, 16.73], [-1.95, 4.14, 18.11], [-1.95, 1.38, 18.11], [-3.9, 0.0, 19.49], [-1.95, 2.76, 19.49], [-3.9, 2.76, 19.49], [-2.0, 1.33, 20.85], [-1.93, 4.07, 20.98], [-3.9, 2.75, 22.16], [-1.92, 5.52, 22.24], [-3.91, 5.43, 22.3], [-1.81, 4.36, 23.87], [-2.0, 1.48, 23.57], [-3.91, 0.02, 24.94], [-1.9, 2.74, 24.9], [-3.94, 2.94, 24.67], [-2.41, 1.94, 26.43], [-5.85, 4.44, 7.39], [-7.8, 0.07, 8.47], [-5.85, 3.03, 8.42], [-7.8, 2.6, 8.29], [-5.85, 1.2, 9.71], [-5.85, 3.96, 9.97], [-7.8, 2.79, 11.24], [-5.85, 0.07, 11.19], [-7.8, 5.5, 11.2], [-5.85, 4.14, 12.59], [-5.85, 1.38, 12.59], [0.0, 0.0, 13.97], [-5.85, 2.76, 13.97], [0.0, 2.76, 13.97], [-5.85, 1.38, 15.35], [-5.85, 4.14, 15.35], [0.0, 2.76, 16.73], [-5.85, 0.0, 16.73], [0.0, 0.0, 16.73], [-5.85, 4.14, 18.11], [-5.85, 1.38, 18.11], [0.0, 0.0, 19.49], [-5.85, 2.76, 19.49], [0.0, 2.76, 19.49], [-5.81, 1.43, 20.93], [-5.87, 4.18, 20.85], [-7.79, 2.75, 22.21], [-5.84, 0.01, 22.23], [-0.01, 0.09, 22.21], [-6.04, 4.08, 23.55], [-5.83, 1.23, 23.77], [-7.67, 0.01, 25.06], [-5.77, 2.84, 24.89], [-7.8, 2.61, 24.97], [-5.74, 4.23, 26.25], [-3.42, 4.18, 48.13], [-2.66, 2.49, 48.61], [-3.28, 1.62, 46.88], [-2.61, 5.31, 46.86], [-3.28, 4.37, 45.24], [-2.63, 2.53, 45.26], [-3.28, 1.61, 43.65], [-2.63, 5.29, 43.65], [-3.28, 4.37, 42.05], [-2.63, 2.53, 42.05], [-3.28, 1.61, 40.44], [-2.63, 5.29, 40.44], [-3.28, 4.37, 38.84], [-2.63, 2.53, 38.84], [-3.28, 1.61, 37.23], [-2.63, 5.29, 37.23], [-3.28, 4.37, 35.63], [-2.63, 2.53, 35.63], [-3.28, 1.61, 34.02], [-2.63, 5.29, 34.02], [-3.28, 4.37, 32.43], [-2.63, 2.52, 32.42], [-3.29, 1.59, 30.83], [-2.63, 5.27, 30.83], [-3.29, 4.32, 29.26], [-2.64, 2.49, 29.24], [-3.18, 1.55, 27.59], [-2.65, 5.17, 27.64], [-6.02, 0.5, 48.13], [-5.26, 4.33, 48.61], [-5.88, 3.46, 46.88], [-5.21, 1.63, 46.86], [-5.88, 0.69, 45.24], [-5.23, 4.37, 45.26], [-5.88, 3.45, 43.65], [-5.23, 1.61, 43.65], [-5.88, 0.7, 42.05], [-5.23, 4.37, 42.05], [-5.88, 3.45, 40.44], [-5.23, 1.61, 40.44], [-5.88, 0.7, 38.84], [-5.23, 4.37, 38.84], [-5.88, 3.45, 37.23], [-5.23, 1.61, 37.23], [-5.88, 0.7, 35.63], [-5.23, 4.37, 35.63], [-5.88, 3.45, 34.02], [-5.23, 1.61, 34.02], [-5.88, 0.71, 32.4], [-5.23, 4.38, 32.41], [-5.88, 3.48, 30.79], [-5.23, 1.63, 30.78], [-5.84, 0.75, 29.11], [-5.22, 4.42, 29.17], [-5.89, 3.54, 27.54], [-5.2, 1.67, 27.44], [-0.82, 2.34, 48.13], [-0.06, 0.65, 48.61], [-0.67, 5.29, 46.88], [-0.01, 3.47, 46.86], [-0.68, 2.53, 45.24], [-0.03, 0.69, 45.26], [-0.68, 5.29, 43.65], [-0.03, 3.45, 43.65], [-0.68, 2.53, 42.05], [-0.03, 0.69, 42.05], [-0.68, 5.29, 40.44], [-0.03, 3.45, 40.44], [-0.68, 2.53, 38.84], [-0.03, 0.69, 38.84], [-0.68, 5.29, 37.23], [-0.03, 3.45, 37.23], [-0.68, 2.53, 35.63], [-0.03, 0.69, 35.63], [-0.68, 5.29, 34.02], [-0.03, 3.45, 34.02], [-0.68, 2.53, 32.44], [-0.02, 0.7, 32.43], [-0.67, 5.3, 30.83], [-0.03, 3.46, 30.85], [-0.72, 2.53, 29.29], [-7.79, 0.75, 29.23], [-0.83, 5.1, 28.02], [-0.03, 3.46, 27.76]], "relaxed_positions_A": [[-1.95, 4.44, 7.39], [-3.9, 0.07, 8.47], [-1.95, 3.03, 8.42], [-3.9, 2.6, 8.29], [-1.95, 1.2, 9.71], [-1.95, 3.96, 9.97], [-3.9, 2.79, 11.24], [-1.95, 0.07, 11.19], [-3.9, 5.5, 11.2], [-1.95, 4.14, 12.59], [-1.95, 1.38, 12.59], [-3.9, 0.0, 13.97], [-1.95, 2.76, 13.97], [-3.9, 2.76, 13.97], [-1.95, 1.38, 15.35], [-1.95, 4.14, 15.35], [-3.9, 2.76, 16.73], [-1.95, 0.0, 16.73], [-3.9, 0.0, 16.73], [-1.95, 4.14, 18.11], [-1.95, 1.38, 18.11], [-3.9, 0.0, 19.49], [-1.95, 2.76, 19.49], [-3.9, 2.76, 19.49], [-2.0, 1.33, 20.83], [-1.92, 4.07, 20.97], [-3.89, 2.76, 22.18], [-1.91, 5.53, 22.25], [-3.9, 5.43, 22.27], [-1.81, 4.37, 23.87], [-2.02, 1.51, 23.55], [-3.9, 0.04, 24.96], [-1.88, 2.75, 24.92], [-3.93, 2.95, 24.7], [-2.41, 1.85, 26.4], [-5.85, 4.44, 7.39], [-7.8, 0.07, 8.47], [-5.85, 3.03, 8.42], [-7.8, 2.6, 8.29], [-5.85, 1.2, 9.71], [-5.85, 3.96, 9.97], [-7.8, 2.79, 11.24], [-5.85, 0.07, 11.19], [-7.8, 5.5, 11.2], [-5.85, 4.14, 12.59], [-5.85, 1.38, 12.59], [0.0, 0.0, 13.97], [-5.85, 2.76, 13.97], [0.0, 2.76, 13.97], [-5.85, 1.38, 15.35], [-5.85, 4.14, 15.35], [0.0, 2.76, 16.73], [-5.85, 0.0, 16.73], [0.0, 0.0, 16.73], [-5.85, 4.14, 18.11], [-5.85, 1.38, 18.11], [0.0, 0.0, 19.49], [-5.85, 2.76, 19.49], [0.0, 2.76, 19.49], [-5.81, 1.43, 20.92], [-5.87, 4.18, 20.84], [-7.79, 2.76, 22.23], [-5.83, 0.02, 22.23], [-0.01, 0.1, 22.21], [-6.02, 4.09, 23.54], [-5.79, 1.25, 23.74], [-7.66, 0.04, 25.06], [-5.75, 2.86, 24.9], [-7.79, 2.58, 24.87], [-5.77, 4.23, 26.24], [-3.43, 4.16, 48.13], [-2.67, 2.47, 48.61], [-3.29, 1.59, 46.88], [-2.63, 5.29, 46.86], [-3.29, 4.35, 45.24], [-2.64, 2.51, 45.26], [-3.29, 1.59, 43.65], [-2.64, 5.27, 43.65], [-3.29, 4.35, 42.04], [-2.64, 2.51, 42.04], [-3.29, 1.59, 40.44], [-2.64, 5.27, 40.44], [-3.29, 4.35, 38.83], [-2.64, 2.51, 38.83], [-3.29, 1.59, 37.23], [-2.64, 5.27, 37.23], [-3.29, 4.35, 35.62], [-2.64, 2.51, 35.62], [-3.29, 1.59, 34.02], [-2.64, 5.27, 34.02], [-3.29, 4.35, 32.43], [-2.64, 2.5, 32.42], [-3.3, 1.57, 30.82], [-2.64, 5.25, 30.83], [-3.32, 4.28, 29.27], [-2.66, 2.46, 29.23], [-3.18, 1.51, 27.56], [-2.67, 5.12, 27.64], [-6.03, 0.48, 48.13], [-5.28, 4.31, 48.61], [-5.89, 3.43, 46.88], [-5.23, 1.61, 46.86], [-5.89, 0.67, 45.24], [-5.25, 4.35, 45.26], [-5.89, 3.43, 43.65], [-5.24, 1.59, 43.65], [-5.89, 0.67, 42.04], [-5.24, 4.35, 42.04], [-5.89, 3.43, 40.44], [-5.24, 1.59, 40.44], [-5.89, 0.67, 38.83], [-5.24, 4.35, 38.83], [-5.89, 3.43, 37.23], [-5.24, 1.59, 37.23], [-5.89, 0.67, 35.62], [-5.24, 4.35, 35.62], [-5.89, 3.43, 34.02], [-5.24, 1.59, 34.02], [-5.89, 0.68, 32.4], [-5.24, 4.36, 32.4], [-5.9, 3.45, 30.78], [-5.24, 1.61, 30.78], [-5.85, 0.73, 29.11], [-5.25, 4.38, 29.17], [-5.92, 3.53, 27.53], [-5.22, 1.65, 27.43], [-0.83, 2.32, 48.13], [-0.07, 0.63, 48.61], [-0.69, 5.27, 46.88], [-0.02, 3.45, 46.86], [-0.69, 2.51, 45.24], [-0.04, 0.67, 45.26], [-0.69, 5.27, 43.65], [-0.04, 3.43, 43.65], [-0.69, 2.51, 42.04], [-0.04, 0.67, 42.04], [-0.69, 5.27, 40.44], [-0.04, 3.43, 40.44], [-0.69, 2.51, 38.83], [-0.04, 0.67, 38.83], [-0.69, 5.27, 37.23], [-0.04, 3.43, 37.23], [-0.69, 2.51, 35.62], [-0.04, 0.67, 35.62], [-0.69, 5.27, 34.02], [-0.04, 3.43, 34.02], [-0.69, 2.51, 32.43], [-0.04, 0.68, 32.42], [-0.69, 5.27, 30.83], [-0.04, 3.44, 30.84], [-0.74, 2.51, 29.27], [-7.8, 0.73, 29.21], [-0.84, 5.07, 28.03], [-0.07, 3.42, 27.68]], "largest_force_eV_per_A": 0.042}, "notes_on_the_results": {"warnings": ["The slab of SrTiO₃ carries a field, by which its levels are put 0.20 eV lower at the interface than in its middle. The values are less sure for that.", "SrTiO₃'s bare levels, and so the dipole, are those of its partly filled plane, and may be far from a real surface's. So may the line-up, where the crystals hardly bond.", "In r²SCAN's narrower gaps the two crystals' bands overlap, so charge that passes between them may make the offsets too small.", "The joined cell has rearranged, moving an atom of O in SrTiO₃ by 2.3 Å, and another search could end elsewhere.", "Alone, the slab of SrTiO₃ has rearranged, moving an atom of O by 2.5 Å. Its bare levels are that slab's, and the work is measured against it."]}, "run_times": ["structure search with the learned potential PET-MAD and D3 (154 atoms): 397 s on 16 vCPUs (Intel Xeon).", "r²SCAN+rVV10 potentials and edges of a bulk crystal in our DFT code, 2 runs (2 to 5 atoms): 4 to 6 s each on 16 vCPUs (AMD EPYC, Intel Xeon).", "HSE06 band edges of a bulk crystal in our DFT code, 2 runs (2 to 5 atoms): 5 to 7 s each on 16 vCPUs (Intel Xeon).", "r²SCAN+rVV10 relaxation of a slab in our DFT code, 3 runs (70 to 154 atoms): 52 to 250 s each on 16 vCPUs (AMD EPYC).", "r²SCAN+rVV10 single point of a slab in our DFT code, 3 runs (70 to 154 atoms): 26 to 174 s each on 16 vCPUs (AMD EPYC, Intel Xeon)."]}